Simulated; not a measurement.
{"material": "amorphous Si₇₁Sr₂₉ oxide", "family": "silicate, aluminate and oxynitride glasses", "design": {"Al": 0, "Mg": 0, "Sr": 29, "La": 0, "Y": 0, "Sc": 0, "Ta": 0, "Ti": 0, "nitrogen": 0}, "nominal_atomic_percent": {"Si": 26.2, "Sr": 10.7, "O": 63.1}, "method": "One small cell of this glass, which a learned potential quenched from the melt. r²SCAN in the DFT code relaxed the atoms without spin, in a cell whose volume the potential had set, and HSE06 was run on the result. A gap lies between a cell's highest filled and lowest empty levels at Γ, so tail and defect states count. The formation energy is from the elements' crystals and O₂ and N₂ molecules, with no correction. The quench is many orders of magnitude faster than any real melt's, and the glass has no hydrogen or pores, so a deposited film may be denser or lighter. This composition may crystallise or unmix when it is really melted.", "check_against_measurements": "None of these values has been checked against measurements.", "atoms_in_the_cell": {"O": 51, "Si": 21, "Sr": 9}, "shows_crystalline_order": false, "formation_energy_ev_per_atom": -3.051, "r2scan_gap_ev": 4.164, "hse06_gap_ev": 5.21, "relaxation": {"converged": true, "steps": 13, "energy_change_ev": -0.128, "largest_force_left_ev_per_angstrom": 0.026}, "structure_from_the_learned_potential": {"cubic_cell_side_angstrom": 10.686, "positions_angstrom": {"O": [[10.679, 7.067, 7.369], [1.171, 8.787, 5.065], [9.329, 3.962, 2.265], [3.192, 7.153, 5.92], [4.35, 1.685, 9.873], [1.212, 3.058, 4.335], [3.692, 9.203, 4.401], [6.893, 6.463, 2.373], [2.079, 2.765, 9.083], [5.921, 9.239, 5.975], [1.217, 8.586, 9.037], [10.188, 1.595, 2.893], [5.551, 0.432, 4.083], [7.728, 1.709, 2.315], [9.336, 9.651, 4.616], [0.854, 4.582, 0.69], [4.251, 7.096, 1.959], [0.063, 9.76, 0.358], [3.238, 6.333, 10.341], [9.374, 2.282, 0.285], [4.023, 2.369, 3.086], [5.136, 8.322, 10.458], [10.438, 9.713, 7.111], [6.836, 1.939, 10.091], [4.668, 5.13, 6.555], [5.99, 8.717, 3.307], [5.44, 3.648, 8.556], [5.211, 6.339, 4.305], [9.712, 4.776, 7.483], [6.143, 2.84, 4.666], [8.192, 9.04, 0.866], [8.991, 2.932, 5.681], [4.035, 0.08, 1.633], [9.311, 8.424, 9.212], [8.692, 0.182, 9.654], [2.993, 5.012, 4.353], [0.878, 5.255, 5.801], [1.931, 0.762, 3.142], [3.834, 1.765, 5.67], [0.474, 0.712, 5.264], [5.292, 3.892, 0.514], [2.542, 8.68, 0.603], [0.681, 5.387, 3.137], [9.129, 6.268, 5.196], [2.127, 0.246, 9.827], [7.223, 4.365, 6.885], [6.206, 6.268, 8.432], [2.918, 9.53, 6.961], [8.713, 2.544, 8.369], [2.504, 2.173, 1.02], [9.613, 6.374, 1.292]], "Si": [[3.814, 7.634, 0.409], [1.379, 4.666, 4.402], [10.652, 9.817, 5.478], [2.719, 8.715, 5.611], [10.555, 8.459, 8.143], [5.887, 4.913, 7.658], [1.533, 9.503, 10.362], [9.113, 2.368, 1.903], [10.463, 5.104, 1.733], [4.004, 5.885, 5.303], [9.23, 9.541, 10.45], [10.154, 5.896, 6.346], [3.192, 1.235, 2.227], [0.771, 1.569, 3.881], [5.473, 2.896, 9.989], [4.853, 1.945, 4.484], [5.571, 7.163, 2.923], [2.73, 1.759, 10.137], [8.653, 3.573, 7.094], [5.275, 9.581, 4.569], [8.421, 1.777, 9.753]], "Sr": [[4.901, 8.309, 7.963], [7.947, 1.034, 4.675], [8.918, 7.84, 3.095], [1.426, 5.113, 9.157], [3.284, 4.613, 1.595], [2.234, 1.162, 7.143], [7.341, 6.759, 10.641], [7.525, 4.623, 4.171], [6.252, 10.647, 1.186]]}}, "structure_relaxed_by_dft": {"cubic_cell_side_angstrom": 10.686, "positions_angstrom": {"O": [[10.658, 7.083, 7.33], [1.203, 8.783, 5.075], [9.398, 3.922, 2.349], [3.169, 7.138, 5.973], [4.29, 1.732, 9.811], [1.212, 3.058, 4.273], [3.729, 9.149, 4.43], [6.852, 6.453, 2.402], [2.006, 2.785, 9.071], [6.004, 9.388, 5.947], [1.213, 8.6, 8.997], [10.317, 1.524, 2.789], [5.505, 0.442, 4.01], [7.791, 1.715, 2.464], [9.365, 9.644, 4.588], [0.874, 4.572, 0.71], [4.238, 7.112, 1.969], [0.052, 9.768, 0.303], [3.223, 6.31, 10.377], [9.309, 2.318, 0.329], [4.074, 2.393, 3.009], [5.142, 8.283, 10.46], [10.456, 9.736, 7.059], [6.791, 1.943, 10.17], [4.676, 5.121, 6.554], [6.006, 8.722, 3.317], [5.482, 3.624, 8.53], [5.166, 6.381, 4.332], [9.686, 4.788, 7.516], [6.102, 2.828, 4.718], [8.202, 8.993, 0.832], [8.972, 2.881, 5.745], [4.057, 0.102, 1.527], [9.306, 8.48, 9.146], [8.64, 0.209, 9.697], [2.985, 4.988, 4.399], [0.848, 5.198, 5.826], [2.048, 0.746, 3.156], [3.757, 1.755, 5.59], [0.524, 0.71, 5.226], [5.277, 3.925, 0.473], [2.54, 8.686, 0.551], [0.709, 5.416, 3.15], [9.132, 6.228, 5.179], [2.114, 0.262, 9.8], [7.231, 4.402, 6.861], [6.186, 6.26, 8.44], [2.987, 9.531, 6.968], [8.63, 2.589, 8.421], [2.491, 2.182, 0.999], [9.582, 6.312, 1.318]], "Si": [[3.808, 7.626, 0.406], [1.373, 4.654, 4.409], [10.684, 9.829, 5.424], [2.742, 8.709, 5.639], [10.56, 8.489, 8.095], [5.896, 4.91, 7.65], [1.529, 9.516, 10.322], [9.16, 2.34, 1.966], [10.484, 5.077, 1.761], [3.984, 5.889, 5.329], [9.216, 9.541, 10.422], [10.131, 5.876, 6.347], [3.235, 1.25, 2.167], [0.846, 1.543, 3.838], [5.437, 2.901, 9.977], [4.814, 1.955, 4.445], [5.545, 7.182, 2.946], [2.681, 1.788, 10.114], [8.627, 3.584, 7.117], [5.283, 9.606, 4.559], [8.365, 1.805, 9.805]], "Sr": [[5.013, 8.382, 7.948], [7.845, 0.958, 4.868], [8.929, 7.818, 3.086], [1.408, 5.146, 9.189], [3.3, 4.612, 1.601], [2.252, 1.162, 7.14], [7.275, 6.66, 10.668], [7.535, 4.542, 4.139], [6.302, 10.661, 1.306]]}}, "run_times": ["a learned potential's quench at 7 K/ps in LAMMPS, 4 melts to a run, 4 runs (401 atoms): 3,422 to 3,602 s each on 4 vCPUs (AMD EPYC).", "a learned potential's quench of 6 small cells in LAMMPS (81 atoms): 215 s on 4 vCPUs (AMD EPYC).", "r²SCAN relaxation, 6 runs (79 to 81 atoms): 29 to 69 s each on 16 vCPUs (AMD EPYC, Intel Xeon).", "r²SCAN single point, 6 runs (79 to 81 atoms): 6 to 8 s each on 16 vCPUs (AMD EPYC, Intel Xeon).", "HSE06 single point, 6 runs (79 to 81 atoms): 11 to 37 s each on 16 vCPUs (AMD EPYC, Intel Xeon)."]}